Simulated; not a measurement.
{"formula": "CaPt2AlSn", "space_group": "P4/nmm", "property": "plasma frequency and Fermi velocity", "method": {"name": "r²SCAN", "program": "The DFT code and BoltzTraP2 26.3.1", "known_error": "In our tests on 28 metals, its plasma frequencies missed the measured ones by 13% in the median and were mostly too high, most of all in the magnets Fe and FeSn, at 1.7 and 2.6 times the measured."}, "notes": ["BoltzTraP2 interpolated the bands from 654 irreducible k-points. The sums over the Fermi surface are at 300 K, without spin–orbit coupling. The plasma frequency is Drude's, unscreened. All electrons are taken to have one mean free path λ, which isn't calculated. Correlations that make electrons heavier are left out."], "values": {"plasma_frequency_eV": 4.42, "rms_fermi_velocity_1e5_m_per_s": 5.16, "resistivity_times_mean_free_path_1e-16_ohm_m2": 14.3, "lowest_plasma_frequency_eV": 3.26, "highest_plasma_frequency_eV": 4.9, "resistivity_times_mean_free_path_along_best_axis_1e-16_ohm_m2": 11.2, "resistivity_times_mean_free_path_along_worst_axis_1e-16_ohm_m2": 31.1}, "structure": {"origin_choice": 2, "cell": {"a": 4.233, "c": 11.31}, "sites": [["Ca", "2c", 0.25, 0.25, 0.2642], ["Pt", "2a", 0.75, 0.25, 0], ["Pt", "2c", 0.25, 0.25, 0.6225], ["Al", "2b", 0.75, 0.25, 0.5], ["Sn", "2c", 0.25, 0.25, 0.8575]], "relaxed_in": "r²SCAN", "starting_structure": "a guess, made by putting other elements into a known structure and scaling its cell"}, "ground_state": {"method": "r²SCAN", "program": "dft", "energy_above_hull_meV_per_atom": 118, "magnetic_order": "none"}, "notes_on_the_results": {"notes": ["The plasma frequency is 4.90 eV in the ab plane and 3.26 along c, with a root mean square of 4.42. On their own k-mesh, these sums have 0.57 states per eV and atom at the Fermi level.", "The resistivity times λ is 11.2 × 10⁻¹⁶ Ω m² in the ab plane and 31.1 along c, with a harmonic mean of 14.3."]}, "run_times": {"this_property": ["r²SCAN single point with band energies (10 atoms, 256 k-points, bands at 50 k-points): 21 s on 4 vCPUs (AMD EPYC).", "r²SCAN single point with band energies, 6 runs (10 atoms, 256 k-points): from 9 s (bands at 320 k-points) to 24 s (bands at 654 k-points) on 16 vCPUs (AMD EPYC), summing to 92 s.", "BoltzTraP2, band interpolation and Boltzmann transport, 4 runs (10 atoms, 9 bands): from 5 s (105 irreducible k-points) to 10 s (654 irreducible k-points) on 4 vCPUs (AMD EPYC), summing to 29 s.", "Together these used 28 vCPU-minutes."]}}